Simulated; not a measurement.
{"series": "Adsorption of NHx on Mo(110), with half a layer of O in threefold hollows (2×1)", "what_changes": "the number of H", "about": "These values are gathered from the members' own records, and the series may have further members that aren't given here. A pair of members is compared in the methods that have both. The methods disagree on it if two put it in opposite orders, each by more than any stated margin, and it's otherwise too close to tell if one is within that margin. Signs are counted likewise. A percentage is null where the mean size is within the margin. Agreement between methods doesn't show that they're right.", "quantities": [{"quantity": "adsorption energy, in eV", "methods_and_checks": ["Plane-wave PAW DFT, with one adsorbate in a periodic slab's cell. A learned potential proposed the poses, r²SCAN+rVV10 relaxed the best, and the other functionals took its lowest structure, which they relaxed again on metals and left as it was elsewhere, so another form may be lower in them. Each value is for the lowest structure found in which the adsorbate stays whole, counted from the clean slab and the free adsorbate, and is negative for binding. A member that reacted in every start, or in effect in its lowest structure, is missing. Reactions weren't searched for and no barrier was calculated, so a member with no remark on a lower product may be only metastable too. Members can also differ in their cell, as each one's coverage shows, and unlike surfaces in their slab's thickness and in how fully they're ended."], "members": [{"member": "N", "note": "0.9 per nm²; N bonded to the surface's Mo at 1.95 Å; its class is unchecked against measurements", "r²SCAN+rVV10": -5.98, "rev-vdW-DF2": -6.28, "vdW-DF2": -5.8, "RPBE": -5.75}, {"member": "NH2", "note": "0.9 per nm²; N bonded to the surface's Mo at 2.17 Å; its class is unchecked against measurements", "r²SCAN+rVV10": -3.53, "rev-vdW-DF2": -3.56, "vdW-DF2": -3.0, "RPBE": -2.85}, {"member": "NH3", "note": "0.9 per nm²; N bonded to the surface's Mo at 2.30 Å; its class is unchecked against measurements", "r²SCAN+rVV10": -1.19, "rev-vdW-DF2": -1.1, "vdW-DF2": -0.89, "RPBE": -0.57}], "agreement": {"margin": 0.05, "all methods": {"on_each_member's_sign": {"agree": 3, "disagree": 0}, "on_each_pair's_order": {"agree": 3, "disagree": 0}}, "rev-vdW-DF2 against r²SCAN+rVV10": {"on_each_member's_sign": {"agree": 3, "disagree": 0}, "on_each_pair's_order": {"agree": 3, "disagree": 0}, "mean_difference": -0.08, "mean_absolute_difference_as_percent_of_the_mean_size": 3.9, "mean_absolute_difference_in_changes_between_members_as_percent_of_their_mean_size": 8.1}, "vdW-DF2 against r²SCAN+rVV10": {"on_each_member's_sign": {"agree": 3, "disagree": 0}, "on_each_pair's_order": {"agree": 3, "disagree": 0}, "mean_difference": 0.337, "mean_absolute_difference_as_percent_of_the_mean_size": 9.4, "mean_absolute_difference_in_changes_between_members_as_percent_of_their_mean_size": 7.3}, "RPBE against r²SCAN+rVV10": {"on_each_member's_sign": {"agree": 3, "disagree": 0}, "on_each_pair's_order": {"agree": 3, "disagree": 0}, "mean_difference": 0.51, "mean_absolute_difference_as_percent_of_the_mean_size": 14.3, "mean_absolute_difference_in_changes_between_members_as_percent_of_their_mean_size": 9.4}}}]}